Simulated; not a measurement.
{"series": "Reactions with SiH2Cl2 in the gas: exchange of ligands, by its Si–H, at a precursor's N(CH3)2", "what_changes": "the precursor, which may be a fragment of one or the product of its earlier exchanges, and may never have been made", "about": "These values are gathered from the members' own records, and the series may have further members that aren't given here. A pair of members is compared in the methods that have both. The methods disagree on it if two put it in opposite orders, each by more than any stated margin, and it's otherwise too close to tell if one is within that margin. Signs are counted likewise. A percentage is null where the mean size is within the margin. Agreement between methods doesn't show that they're right.", "quantities": [{"quantity": "the reaction's enthalpy at 298 K, in kJ/mol", "methods_and_checks": ["Single points in def2-TZVPD in PySCF, on ωB97X-D3(BJ) structures (or in a few cases ωB97X-V's) that the learned potential OrbMol-v2 proposed, with harmonic thermal terms. Each is one reaction of free molecules in the gas, which was listed by rule, and the pair may react faster in another way. Against measurements on small molecules, ωB97M-V missed three of our five marks. Its reaction enthalpies are off by 7 kJ/mol on average (8%) in 27 cases with no transition metal, which passed, and by 20 (24%) in 14 with one, which missed. Its 16 rates of abstraction are off threefold on average, which passed. Its 12 other rates are off twentyfold, and their changes between like cases by 106%, which missed. The worst are its only two of transition metals: Ti(NMe2)4 with NH3 is ten million times too slow, for no known reason, and Fe(CO)4 with H2, which changes spin, 20,000 times too fast. Its 20 activation energies are off by 7 kJ/mol (42%), which missed. In that order CCSD(T), which lacks that Ti case, is off by 6%, 16%, elevenfold, eightfold and 21%. Four more cases have no calculated rate. Nearly all the rates are of silanes and germanes, and none is of Mo, W, Ru, Rh or Ir, nor of an exchange between centres, a silylation, an addition to an oxo or a transfer of O."], "members": [{"member": "Hf(N(CH3)2)4 + SiH2Cl2 → HfH(N(CH3)2)3 + SiHCl2N(CH3)2", "ωB97M-V": 13.8, "PW6B95-D3(BJ)": 17.2, "PBE0-D3(BJ)": 18.3, "r²SCAN-D4": 19.1}, {"member": "Mo((CH3)3CN)2(N(CH3)2)2 + SiH2Cl2 → MoH((CH3)3CN)2(N(CH3)2) + SiHCl2N(CH3)2", "note": "Its own record has doubts.", "ωB97M-V": -29.9, "PW6B95-D3(BJ)": -19.8, "PBE0-D3(BJ)": -17.7, "r²SCAN-D4": -14.0}, {"member": "Mo(N(CH3)2)4 + SiH2Cl2 → MoH(N(CH3)2)3 + SiHCl2N(CH3)2 (MoH(N(CH3)2)3 as a triplet)", "ωB97M-V": 0.2, "PW6B95-D3(BJ)": 9.1, "PBE0-D3(BJ)": -0.3, "r²SCAN-D4": -2.9}, {"member": "Nb((CH3)3CN)(N(CH3)2)3 + SiH2Cl2 → NbH((CH3)3CN)(N(CH3)2)2 + SiHCl2N(CH3)2", "note": "Its own record has doubts.", "ωB97M-V": 6.0, "PW6B95-D3(BJ)": 14.0, "PBE0-D3(BJ)": 12.2, "r²SCAN-D4": 15.4}, {"member": "Nb(N(CH3)2)5 + SiH2Cl2 → NbH(N(CH3)2)4 + SiHCl2N(CH3)2", "note": "Its own record has doubts.", "ωB97M-V": -19.4, "PW6B95-D3(BJ)": -9.9, "PBE0-D3(BJ)": -20.8, "r²SCAN-D4": -8.7}, {"member": "Ta((CH3)3CN)(N(CH3)2)3 + SiH2Cl2 → TaH((CH3)3CN)(N(CH3)2)2 + SiHCl2N(CH3)2", "ωB97M-V": 10.8, "PW6B95-D3(BJ)": 17.6, "PBE0-D3(BJ)": 14.9, "r²SCAN-D4": 17.4}, {"member": "Ta(N(CH3)2)5 + SiH2Cl2 → TaH(N(CH3)2)4 + SiHCl2N(CH3)2", "note": "Its own record has doubts.", "ωB97M-V": -12.7, "PW6B95-D3(BJ)": -5.5, "PBE0-D3(BJ)": -14.3, "r²SCAN-D4": -8.7}, {"member": "Ti(N(CH3)2)4 + SiH2Cl2 → TiH(N(CH3)2)3 + SiHCl2N(CH3)2", "ωB97M-V": 12.6, "PW6B95-D3(BJ)": 18.5, "PBE0-D3(BJ)": 21.7, "r²SCAN-D4": 25.2}], "agreement": {"margin": 4.0, "all methods": {"on_each_member's_sign": {"agree": 7, "disagree": 0, "too_close_to_tell": 1}, "on_each_pair's_order": {"agree": 20, "disagree": 0, "too_close_to_tell": 8}}, "PW6B95-D3(BJ) against ωB97M-V": {"on_each_member's_sign": {"agree": 7, "disagree": 0, "too_close_to_tell": 1}, "on_each_pair's_order": {"agree": 23, "disagree": 0, "too_close_to_tell": 5}, "mean_difference": 7.47, "mean_absolute_difference_as_percent_of_the_mean_size": 56.7, "mean_absolute_difference_in_changes_between_members_as_percent_of_their_mean_size": 13.3}, "PBE0-D3(BJ) against ωB97M-V": {"on_each_member's_sign": {"agree": 7, "disagree": 0, "too_close_to_tell": 1}, "on_each_pair's_order": {"agree": 22, "disagree": 0, "too_close_to_tell": 6}, "mean_difference": 4.07, "mean_absolute_difference_as_percent_of_the_mean_size": 37.6, "mean_absolute_difference_in_changes_between_members_as_percent_of_their_mean_size": 31.3}, "r²SCAN-D4 against ωB97M-V": {"on_each_member's_sign": {"agree": 7, "disagree": 0, "too_close_to_tell": 1}, "on_each_pair's_order": {"agree": 22, "disagree": 0, "too_close_to_tell": 6}, "mean_difference": 7.67, "mean_absolute_difference_as_percent_of_the_mean_size": 64.1, "mean_absolute_difference_in_changes_between_members_as_percent_of_their_mean_size": 36.0}}}, {"quantity": "the enthalpy of the fastest path's highest saddle over the free reactants at 298 K, in kJ/mol", "methods_and_checks": ["Single points in def2-TZVPD in PySCF, on ωB97X-D3(BJ) structures (or in a few cases ωB97X-V's) that the learned potential OrbMol-v2 proposed, with harmonic thermal terms. Each is one reaction of free molecules in the gas, which was listed by rule, and the pair may react faster in another way. Against measurements on small molecules, ωB97M-V missed three of our five marks. Its reaction enthalpies are off by 7 kJ/mol on average (8%) in 27 cases with no transition metal, which passed, and by 20 (24%) in 14 with one, which missed. Its 16 rates of abstraction are off threefold on average, which passed. Its 12 other rates are off twentyfold, and their changes between like cases by 106%, which missed. The worst are its only two of transition metals: Ti(NMe2)4 with NH3 is ten million times too slow, for no known reason, and Fe(CO)4 with H2, which changes spin, 20,000 times too fast. Its 20 activation energies are off by 7 kJ/mol (42%), which missed. In that order CCSD(T), which lacks that Ti case, is off by 6%, 16%, elevenfold, eightfold and 21%. Four more cases have no calculated rate. Nearly all the rates are of silanes and germanes, and none is of Mo, W, Ru, Rh or Ir, nor of an exchange between centres, a silylation, an addition to an oxo or a transfer of O."], "members": [{"member": "Mo((CH3)3CN)2(N(CH3)2)2 + SiH2Cl2 → MoH((CH3)3CN)2(N(CH3)2) + SiHCl2N(CH3)2", "note": "Its own record has doubts.", "ωB97M-V": -6.5, "PW6B95-D3(BJ)": -15.4, "PBE0-D3(BJ)": -15.7, "r²SCAN-D4": -7.8}, {"member": "Nb(N(CH3)2)5 + SiH2Cl2 → NbH(N(CH3)2)4 + SiHCl2N(CH3)2", "note": "Its own record has doubts.", "ωB97M-V": 5.5, "PW6B95-D3(BJ)": -3.6, "PBE0-D3(BJ)": -3.9, "r²SCAN-D4": 8.1}, {"member": "Ta((CH3)3CN)(N(CH3)2)3 + SiH2Cl2 → TaH((CH3)3CN)(N(CH3)2)2 + SiHCl2N(CH3)2", "ωB97M-V": 19.7, "PW6B95-D3(BJ)": 16.2, "PBE0-D3(BJ)": 20.8, "r²SCAN-D4": 25.2}, {"member": "Ta(N(CH3)2)5 + SiH2Cl2 → TaH(N(CH3)2)4 + SiHCl2N(CH3)2", "note": "Its own record has doubts.", "ωB97M-V": 4.9, "PW6B95-D3(BJ)": -0.4, "PBE0-D3(BJ)": 6.1, "r²SCAN-D4": 12.5}, {"member": "Ti(N(CH3)2)4 + SiH2Cl2 → TiH(N(CH3)2)3 + SiHCl2N(CH3)2", "ωB97M-V": 15.4, "PW6B95-D3(BJ)": 20.8, "PBE0-D3(BJ)": 26.0, "r²SCAN-D4": 31.4}], "agreement": {"margin": 4.0, "all methods": {"on_each_member's_sign": {"agree": 3, "disagree": 0, "too_close_to_tell": 2}, "on_each_pair's_order": {"agree": 8, "disagree": 1, "too_close_to_tell": 1}}, "PW6B95-D3(BJ) against ωB97M-V": {"on_each_member's_sign": {"agree": 3, "disagree": 0, "too_close_to_tell": 2}, "on_each_pair's_order": {"agree": 8, "disagree": 1, "too_close_to_tell": 1}, "mean_difference": -4.28, "mean_absolute_difference_as_percent_of_the_mean_size": 61.9, "mean_absolute_difference_in_changes_between_members_as_percent_of_their_mean_size": 54.7}, "PBE0-D3(BJ) against ωB97M-V": {"on_each_member's_sign": {"agree": 4, "disagree": 0, "too_close_to_tell": 1}, "on_each_pair's_order": {"agree": 8, "disagree": 1, "too_close_to_tell": 1}, "mean_difference": -1.14, "mean_absolute_difference_as_percent_of_the_mean_size": 60.6, "mean_absolute_difference_in_changes_between_members_as_percent_of_their_mean_size": 80.1}, "r²SCAN-D4 against ωB97M-V": {"on_each_member's_sign": {"agree": 5, "disagree": 0}, "on_each_pair's_order": {"agree": 8, "disagree": 1, "too_close_to_tell": 1}, "mean_difference": 6.08, "mean_absolute_difference_as_percent_of_the_mean_size": 63.5, "mean_absolute_difference_in_changes_between_members_as_percent_of_their_mean_size": 63.0}}}]}